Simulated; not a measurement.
{"material": "P4/mmm NbIr(101) on I4/mmm Bi₂O₂Te(112)", "family": "metals on semiconductors and insulators", "design": {"substrate": "Bi2O2Te", "film": "NbIr", "fit": 1}, "method": "One abrupt interface between two stoichiometric slabs in vacuum, at 0 K, with the film strained to the substrate. Indices are on the axes of each space group's standard setting. Each crystal was relaxed beforehand in r²SCAN+rVV10 in VASP. The learned potential PET-MAD ranked its faces and endings, and with D3 chose the arrangement, and but for magnetic metals and some other magnets set the film's thinning and inner displacements and each slab's far face, which DFT holds as they are. r²SCAN+rVV10 in our DFT code (PAW, 480 eV, dipole correction) relaxed up to 6 Å on each side of the interface, and the same atoms of each slab alone, for up to three pairs of endings. The values are those of the pair with the highest work of separation less the cost of its two cuts, which is the potential's. Band edges are those of the unstrained bulk crystals in HSE06, plus any spin–orbit shift, lined up by the atoms' potentials in each slab's middle, and followed to the interface along any field there. The spin–orbit shifts of Bi₂O₂Te are HSE06's own, on that build. They're how far the whole zone's edges move, against the mean potential, when the coupling is turned on.", "check_against_measurements": {"summary": "The barriers were compared with published measurements on 249 pairs, whatever face was measured and with a pair's two barriers related by its measured gap, and were 0.45 eV off for electrons and 0.53 for holes (root mean square), with the largest misses on wide gaps. Their differences between two substrates under one metal beat predicting none, though for electrons only narrowly without the gaps of over 5 eV, but those between two metals on one substrate didn't: they were 0.44 eV off against 0.38, though 70% of those measured at 0.2 eV or more had the right sign. The works were compared with those of 62 pairs, mostly from liquid drops on ceramics or glass and then raised by 28% (the median by which the solid metals' calculated surface energies exceed their liquids' measured surface tensions), and were 0.76 J/m² too high on average, most of all on nitrides, SiC and diamond, and their differences were worse than predicting none (1.04 against 0.54 J/m²). The dipole is unchecked. Where two metals' barriers were calculated to differ by 0.65 eV or more, the measured difference was typically a third of that, so a ranking of metals is the calculation's, and may not hold in real contacts. The 25 electron barriers that were calculated at 0.6 eV or less, with 1.5 eV or more for holes, were 0.5 eV too low on average. About a fifth of the library was added after this comparison: most of its magnets, ordered alloys and semimetals, every crystal of over 24 atoms, and those with Pr, Nd or a noble gas. Eleven electron barriers with those metals, seven of them Cr's, were then 0.77 eV off, or 0.43 without Cr on BN, which was 2.2 eV too low. Three more were stopped unfinished.", "properties": {"electron barrier": {"bar": "missed, with an error in a change of substrate of 0.63 eV, against a bar of 0.40 and 1.31 for predicting no change", "least_change_taken_as_resolved": "0.65 eV"}, "hole barrier": {"bar": "missed, with an error in a change of substrate of 0.80 eV, against a bar of 0.40 and 1.71 for predicting no change", "least_change_taken_as_resolved": "0.8 eV"}}, "failed": {"a barrier's change between two metals on one substrate": "an error of 0.44 eV, against a bar of 0.40 and 0.38 for predicting no change", "work of separation": "an error in a change of 1.04 J/m², against a bar of 0.45 and 0.54 for predicting no change"}}, "known_limit": "Against measurements of liquid metals on crystals with a gap, this method's works of separation did worse than predicting no change. They are those of ideal, clean faces, and can be many times the measured ones, above all on diamond, SiC and nitrides. Our DFT code often warns that a k-mesh, which is shifted off Γ, lacks the crystal's symmetry. For 107 bulk crystals with that warning, the HSE06 gaps were within 0.1 eV of VASP's. Its effect on the slabs is untested.", "warnings": ["Nothing tests how far the two crystals would react in time, or whether this interface could be grown. Other faces, endings or oxygen contents can give very different values."], "caution": "Some of these results are doubtful; see the notes after them.", "substrate": {"formula": "Bi2O2Te", "space_group": "I4/mmm", "lattice_lengths_A": [3.98, 3.98, 12.696], "face": "(112)", "cells_in_the_ending": 1, "outer_planes_before_relaxing": "Bi, O₂Te at 0.8 Å, Bi at 1.6 Å, Bi at 2.6 Å", "on_the_relaxed_bare_face": "each element's outermost atom lies at a depth of 0.0 Å for Bi, 0.3 Å for Te and 0.5 Å for O", "hse06_gap_eV": 0.1, "r2scan_rvv10_gap_without_spin_orbit_coupling_eV": 0.18, "spin_orbit_coupling_included": true, "bare_ionisation_energy_eV": 4.63, "bare_electron_affinity_eV": 4.53}, "film": {"formula": "NbIr", "space_group": "P4/mmm", "lattice_lengths_A": [2.853, 2.853, 3.857], "face": "(101)", "cells_in_the_ending": 1, "outer_planes_before_relaxing": "NbIr, NbIr at 2.3 Å", "on_the_relaxed_bare_face": "each element's outermost atom lies at a depth of 0.0 Å for Nb and 0.3 Å for Ir", "note": "The lattice lengths are the unstrained crystal's, and the bare levels the strained film's.", "bare_work_function_eV": 4.27}, "fit": "6 cells of NbIr(101) on 2 of Bi₂O₂Te(112), with [010] along [1-10], in 78.2 Å² and 162 atoms; the film is strained by −1.4% and −3.5% in the plane and +2.3% along its normal", "values": {"electron_barrier_eV": null, "hole_barrier_eV": null, "work_of_separation_J_per_m2": 2.14, "shortest_distance_across_A": 1.92, "interface_dipole_eV": null}, "standard_errors": {"electron_barrier_eV": null, "hole_barrier_eV": null, "interface_dipole_eV": null}, "definitions": {"electron_barrier_eV": "The substrate's conduction edge less the Fermi level.", "hole_barrier_eV": "The Fermi level less the substrate's valence edge.", "work_of_separation_J_per_m2": "The energy to part the interface into two relaxed slabs, with the film still strained.", "shortest_distance_across_A": "The shortest distance between an atom of the substrate and one of the film.", "interface_dipole_eV": "How far joining raises the film's levels against the substrate's, from where a common vacuum level puts them.", "standard_errors": "Rough allowances for tied endings, a field in a slab, charge in r²SCAN's bands or a semimetal's gap on the k-mesh. They aren't statistical, and leave out the method's own error."}, "search": ["the learned potential PET-MAD, with D3's dispersion, relaxed 32 placings, and has a work of separation of 2.23 J/m² for this one", "Bi₂O₂Te ends, before relaxing and in one cell of its face, in Bi, O₂Te at 0.8 Å, Bi at 1.6 Å, Bi at 2.6 Å", "NbIr ends, before relaxing and in one cell of its face, in NbIr, NbIr at 2.3 Å", "NbIr's (101) is (111) on the fcc-like axes that are often used for it"], "other_endings": [], "bonding": "shortest distance across 1.92 Å (Nb–O, the film's atom first); contacts within 1.17 times their covalent radii and 0.7 Å of both atoms' shortest: Nb–O 5.1 per nm² at 1.92–1.95 Å, Ir–Bi 3.8 per nm² at 2.70–2.89 Å, Ir–Te 2.6 per nm² at 2.81–3.17 Å, Nb–Te 2.6 per nm² at 2.88 Å, Nb–Bi 2.6 per nm² at 2.93 Å", "structure": {"cell_A": [[5.628, 0.0, 0.0], [0.0, 13.888, 0.0], [0.0, 0.0, 50.4]], "symbols": "Bi O O Te Bi Bi O O Te Bi Bi O O Te Bi Bi O O Te Bi Bi O O Te Bi Bi O O Te Bi Bi O O Te Bi Bi O O Te Bi Bi O O Te Bi Bi O O Te Bi Bi O O Te Bi Bi O O Te Bi Bi O O Te Bi Bi O O Te Bi Bi O O Te Bi Bi O O Te Bi Bi O O Te Bi Bi O O Te Bi Nb Ir Nb Ir Nb Ir Nb Ir Nb Ir Nb Ir Nb Ir Nb Ir Nb Ir Nb Ir Nb Ir Nb Ir Nb Ir Nb Ir Nb Ir Nb Ir Nb Ir Nb Ir Nb Ir Nb Ir Nb Ir Nb Ir Nb Ir Nb Ir Nb Ir Nb Ir Nb Ir Nb Ir Nb Ir Nb Ir Nb Ir Nb Ir Nb Ir Nb Ir Nb Ir Nb Ir", "substrate_atoms": 90, "positions_from_the_learned_potential_A": [[2.81, 0.49, 7.43], [4.14, 5.73, 7.86], [1.48, 5.73, 7.87], [5.62, 2.13, 7.69], [2.81, 4.11, 8.56], [5.63, 6.27, 9.39], [1.43, 4.5, 10.33], [4.2, 4.5, 10.33], [2.81, 1.05, 10.32], [5.63, 2.87, 11.06], [2.81, 5.06, 12.1], [4.22, 3.37, 12.89], [1.41, 3.37, 12.89], [0.0, 6.84, 12.89], [2.81, 1.68, 13.68], [0.0, 3.92, 14.67], [1.41, 2.23, 15.46], [4.22, 2.23, 15.46], [2.81, 5.7, 15.46], [5.63, 0.54, 16.25], [2.81, 2.78, 17.25], [4.22, 1.09, 18.03], [1.41, 1.09, 18.03], [0.0, 4.56, 18.03], [2.81, 6.34, 18.82], [0.0, 1.64, 19.82], [1.41, 6.89, 20.61], [4.22, 6.89, 20.61], [2.81, 3.42, 20.61], [5.63, 5.2, 21.4], [2.81, 0.5, 22.39], [4.22, 5.75, 23.18], [1.41, 5.75, 23.18], [0.0, 2.28, 23.18], [2.81, 4.17, 24.06], [5.63, 6.35, 24.96], [1.36, 4.63, 25.7], [4.27, 4.64, 25.7], [2.82, 1.21, 25.49], [5.63, 3.06, 26.18], [2.81, 5.48, 28.73], [4.21, 3.3, 29.01], [1.4, 3.3, 29.01], [5.62, 0.26, 28.64], [2.8, 1.54, 28.68], [2.81, 7.43, 7.43], [4.14, 12.68, 7.86], [1.48, 12.68, 7.87], [5.62, 9.07, 7.69], [2.81, 11.05, 8.56], [5.63, 13.21, 9.39], [1.43, 11.44, 10.33], [4.2, 11.44, 10.33], [2.81, 7.99, 10.32], [5.63, 9.81, 11.06], [2.81, 12.01, 12.1], [4.22, 10.31, 12.89], [1.41, 10.31, 12.89], [0.0, 13.79, 12.89], [2.81, 8.62, 13.68], [0.0, 10.87, 14.67], [1.41, 9.17, 15.46], [4.22, 9.17, 15.46], [2.81, 12.65, 15.46], [5.63, 7.48, 16.25], [2.81, 9.73, 17.25], [4.22, 8.03, 18.03], [1.41, 8.03, 18.03], [0.0, 11.51, 18.03], [2.81, 13.28, 18.82], [0.0, 8.59, 19.82], [1.41, 13.84, 20.61], [4.22, 13.84, 20.61], [2.81, 10.37, 20.61], [5.63, 12.14, 21.4], [2.81, 7.45, 22.39], [4.22, 12.7, 23.18], [1.41, 12.7, 23.18], [0.0, 9.22, 23.18], [2.82, 10.71, 24.09], [0.0, 13.19, 24.8], [1.38, 11.53, 25.89], [4.25, 11.53, 25.89], [2.82, 7.99, 25.66], [0.0, 10.34, 27.37], [2.81, 12.49, 27.3], [4.22, 11.44, 28.77], [1.4, 11.45, 28.77], [5.63, 6.78, 28.57], [2.81, 8.99, 28.72], [4.21, 7.4, 42.97], [5.62, 9.72, 42.74], [4.21, 9.7, 40.45], [5.62, 7.41, 40.71], [4.21, 11.32, 38.19], [5.62, 9.01, 38.19], [4.21, 8.33, 35.84], [5.62, 10.64, 35.84], [4.22, 10.06, 33.6], [5.62, 7.71, 33.36], [4.23, 7.71, 30.93], [5.62, 10.01, 31.39], [4.21, 12.03, 42.97], [5.62, 0.46, 42.74], [4.21, 0.45, 40.45], [5.62, 12.04, 40.71], [4.21, 2.06, 38.19], [5.62, 13.64, 38.19], [4.21, 12.96, 35.84], [5.62, 1.38, 35.84], [4.21, 0.73, 33.56], [5.62, 12.34, 33.2], [4.23, 12.23, 30.61], [5.62, 0.78, 31.35], [4.21, 2.77, 42.97], [5.62, 5.09, 42.74], [4.21, 5.08, 40.45], [5.62, 2.78, 40.71], [4.21, 6.69, 38.19], [5.62, 4.38, 38.19], [4.21, 3.7, 35.84], [5.62, 6.01, 35.84], [4.22, 5.38, 33.64], [5.62, 3.05, 33.37], [4.23, 3.14, 30.89], [5.62, 5.4, 31.47], [1.4, 7.4, 42.97], [2.81, 9.72, 42.74], [1.4, 9.7, 40.45], [2.81, 7.41, 40.71], [1.4, 11.32, 38.19], [2.81, 9.01, 38.19], [1.4, 8.33, 35.84], [2.81, 10.64, 35.84], [1.4, 10.06, 33.6], [2.81, 7.69, 33.34], [1.39, 7.71, 30.93], [2.81, 10.03, 31.41], [1.4, 12.03, 42.97], [2.81, 0.46, 42.74], [1.4, 0.45, 40.45], [2.81, 12.04, 40.71], [1.4, 2.06, 38.19], [2.81, 13.64, 38.19], [1.4, 12.96, 35.84], [2.81, 1.38, 35.84], [1.4, 0.73, 33.56], [2.81, 12.34, 33.21], [1.38, 12.23, 30.61], [2.8, 0.69, 31.3], [1.4, 2.77, 42.97], [2.81, 5.09, 42.74], [1.4, 5.08, 40.45], [2.81, 2.78, 40.71], [1.4, 6.69, 38.19], [2.81, 4.38, 38.19], [1.4, 3.7, 35.84], [2.81, 6.01, 35.84], [1.39, 5.38, 33.65], [2.81, 3.06, 33.36], [1.38, 3.15, 30.89], [2.81, 5.39, 31.42]], "relaxed_positions_A": [[2.81, 0.49, 7.43], [4.14, 5.73, 7.86], [1.48, 5.73, 7.87], [5.62, 2.13, 7.69], [2.81, 4.11, 8.56], [5.63, 6.27, 9.39], [1.43, 4.5, 10.33], [4.2, 4.5, 10.33], [2.81, 1.05, 10.32], [5.63, 2.87, 11.06], [2.81, 5.06, 12.1], [4.22, 3.37, 12.89], [1.41, 3.37, 12.89], [0.0, 6.84, 12.89], [2.81, 1.68, 13.68], [0.0, 3.92, 14.67], [1.41, 2.23, 15.46], [4.22, 2.23, 15.46], [2.81, 5.7, 15.46], [5.63, 0.54, 16.25], [2.81, 2.78, 17.25], [4.22, 1.09, 18.03], [1.41, 1.09, 18.03], [0.0, 4.56, 18.03], [2.81, 6.34, 18.82], [0.0, 1.64, 19.82], [1.41, 6.89, 20.61], [4.22, 6.89, 20.61], [2.81, 3.42, 20.61], [5.63, 5.2, 21.4], [2.81, 0.5, 22.39], [4.22, 5.75, 23.18], [1.41, 5.75, 23.18], [0.0, 2.28, 23.18], [2.81, 4.18, 24.07], [5.63, 6.39, 24.97], [1.37, 4.66, 25.71], [4.26, 4.66, 25.71], [2.81, 1.22, 25.47], [5.63, 3.08, 26.17], [2.81, 5.3, 28.74], [4.19, 3.41, 29.07], [1.43, 3.41, 29.07], [5.62, 0.52, 28.48], [2.81, 1.6, 28.67], [2.81, 7.43, 7.43], [4.14, 12.68, 7.86], [1.48, 12.68, 7.87], [5.62, 9.07, 7.69], [2.81, 11.05, 8.56], [5.63, 13.21, 9.39], [1.43, 11.44, 10.33], [4.2, 11.44, 10.33], [2.81, 7.99, 10.32], [5.63, 9.81, 11.06], [2.81, 12.01, 12.1], [4.22, 10.31, 12.89], [1.41, 10.31, 12.89], [0.0, 13.79, 12.89], [2.81, 8.62, 13.68], [0.0, 10.87, 14.67], [1.41, 9.17, 15.46], [4.22, 9.17, 15.46], [2.81, 12.65, 15.46], [5.63, 7.48, 16.25], [2.81, 9.73, 17.25], [4.22, 8.03, 18.03], [1.41, 8.03, 18.03], [0.0, 11.51, 18.03], [2.81, 13.28, 18.82], [0.0, 8.59, 19.82], [1.41, 13.84, 20.61], [4.22, 13.84, 20.61], [2.81, 10.37, 20.61], [5.63, 12.14, 21.4], [2.81, 7.45, 22.39], [4.22, 12.7, 23.18], [1.41, 12.7, 23.18], [0.0, 9.22, 23.18], [2.81, 10.75, 24.19], [-0.0, 13.19, 24.81], [1.39, 11.55, 25.93], [4.24, 11.56, 25.93], [2.81, 8.0, 25.75], [-0.0, 10.42, 27.61], [2.81, 12.57, 27.27], [4.25, 11.7, 28.9], [1.37, 11.7, 28.9], [5.62, 6.78, 28.59], [2.81, 9.12, 28.74], [4.22, 7.48, 42.99], [5.63, 9.8, 42.76], [4.22, 9.78, 40.47], [5.62, 7.49, 40.73], [4.22, 11.4, 38.21], [5.62, 9.09, 38.21], [4.22, 8.41, 35.87], [5.62, 10.72, 35.87], [4.22, 10.07, 33.65], [5.62, 7.74, 33.35], [4.23, 7.75, 30.91], [5.62, 10.04, 31.43], [4.22, 12.11, 42.99], [5.63, 0.54, 42.76], [4.22, 0.53, 40.47], [5.62, 12.12, 40.73], [4.22, 2.14, 38.21], [5.62, 13.72, 38.21], [4.22, 13.04, 35.87], [5.62, 1.46, 35.87], [4.22, 0.77, 33.59], [5.62, 12.38, 33.25], [4.22, 12.25, 30.76], [5.62, 0.79, 31.27], [4.22, 2.85, 42.99], [5.63, 5.17, 42.76], [4.22, 5.16, 40.47], [5.62, 2.86, 40.73], [4.22, 6.77, 38.21], [5.62, 4.46, 38.21], [4.22, 3.78, 35.87], [5.62, 6.09, 35.87], [4.23, 5.42, 33.67], [5.62, 3.09, 33.39], [4.22, 3.16, 30.97], [5.62, 5.44, 31.47], [1.4, 7.48, 42.99], [2.81, 9.8, 42.76], [1.4, 9.78, 40.47], [2.81, 7.49, 40.73], [1.4, 11.4, 38.21], [2.81, 9.09, 38.21], [1.4, 8.41, 35.87], [2.81, 10.72, 35.87], [1.4, 10.07, 33.65], [2.81, 7.73, 33.34], [1.39, 7.75, 30.91], [2.81, 10.07, 31.46], [1.4, 12.11, 42.99], [2.81, 0.54, 42.76], [1.4, 0.53, 40.47], [2.81, 12.12, 40.73], [1.4, 2.14, 38.21], [2.81, 13.72, 38.21], [1.4, 13.04, 35.87], [2.81, 1.46, 35.87], [1.4, 0.77, 33.59], [2.81, 12.39, 33.29], [1.4, 12.25, 30.76], [2.81, 0.72, 31.29], [1.4, 2.85, 42.99], [2.81, 5.17, 42.76], [1.4, 5.16, 40.47], [2.81, 2.86, 40.73], [1.4, 6.77, 38.21], [2.81, 4.46, 38.21], [1.4, 3.78, 35.87], [2.81, 6.09, 35.87], [1.39, 5.42, 33.67], [2.81, 3.1, 33.38], [1.4, 3.16, 30.97], [2.81, 5.47, 31.44]], "largest_force_eV_per_A": 0.072}, "notes_on_the_results": {"warnings": ["Spin–orbit coupling may close or invert Bi₂O₂Te's gap, so its edges may be out by a few tenths of an eV.", "The Fermi level has reached r²SCAN's own conduction band, whose carriers hold it back, so the barriers are less sure. The edges are read just behind the relaxed atoms.", "The joined cell has rearranged, moving an atom of O in Bi₂O₂Te by 1.4 Å, and another search could end elsewhere.", "The crystals have begun to react or mix, and the values include that. These atoms have lost at least half of their shortest bonds to their own crystal, and are bonded to the other: 1 Bi of Bi₂O₂Te (from O to Ir).", "The comparison with measurements had no search of the whole zone, and took every spin–orbit shift from r²SCAN, so it doesn't test how the edges of Bi₂O₂Te are found here."], "why_null": "Values of electron_barrier_eV, hole_barrier_eV and interface_dipole_eV that aren't known to be sound are left out."}, "run_times": ["structure search with the learned potential PET-MAD and D3 (162 atoms): 538 s on 16 vCPUs (AMD EPYC).", "r²SCAN+rVV10 potentials and edges of a bulk crystal in our DFT code (5 atoms): 5 s on 16 vCPUs (Intel Xeon).", "HSE06 band edges of a bulk crystal in our DFT code (5 atoms): 6 s on 16 vCPUs (AMD EPYC).", "r²SCAN+rVV10 relaxation of a slab in our DFT code, 3 runs (72 to 162 atoms): 111 to 1,443 s each on 16 vCPUs (AMD EPYC).", "r²SCAN+rVV10 single point of a slab in our DFT code (162 atoms): 225 s on 60 vCPUs (AMD EPYC).", "r²SCAN+rVV10 single point of a slab in our DFT code, 2 runs (72 to 90 atoms): 70 to 123 s each on 16 vCPUs (AMD EPYC, Intel Xeon).", "HSE06 band edges of Bi₂O₂Te, at listed points and over the zone, in our DFT code (5 atoms): 12 s on 16 vCPUs (AMD EPYC).", "HSE06 band edges of Bi₂O₂Te over the zone, without and with spin–orbit coupling, each started from r²SCAN, in our DFT code (5 atoms): 234 s on 16 vCPUs (Intel Xeon)."]}